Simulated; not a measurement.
{"formula": "FrAs4O6At", "space_group": "P6/mmm", "property": "band gap", "method": {"name": "HSE06, without phonons or spin–orbit coupling, but for the values that name the coupling", "program": "dft", "known_error": "We have no test against measurement on compounds of Po or At, and in our tests on 56 of Tl, Pb or Bi, HSE06 without spin–orbit coupling missed the measured gap by 0.5 eV on average, and was usually too wide."}, "notes": ["The change that spin–orbit coupling makes to the gap is from HSE06 made self-consistent with it.", "In our tests on 16 gaps under 4 eV, HSE06 with the coupling was 0.2 eV narrower than measured on average, and it can be 1 eV narrower in an ionic crystal.", "The remaining notes are on the crystal's structure and ground state.", "Nearly all the compounds of At and Fr from which the hull is built are copies of like elements' compounds, so a missing competing phase is likelier than usual.", "Spin–orbit coupling, left out unless a result names it, is strong in At. In our r²SCAN tests it raised four astatides' formation energies by 0.2 eV per At atom, lowered KAtF₄'s by as much, and narrowed the astatides' gaps by up to 0.9 eV."], "structure": {"cell": {"a": 5.308, "c": 9.965}, "sites": [["Fr", "1a", 0, 0, 0], ["As", "4h", "1/3", "2/3", 0.299], ["O", "6i", 0.5, 0, 0.2016], ["At", "1b", 0, 0, 0.5]], "relaxed_in": "r²SCAN+rVV10", "starting_structure": "a guess, made by putting other elements into another crystal's structure, with its cell estimated from like compounds, by learned potentials and a fit to DFT's volumes"}, "values": {"band_gap_eV": 3.2, "gap_type": "indirect", "valence_top_at": "L", "conduction_bottom_at": "Γ", "least_direct_gap_eV": 3.74, "least_direct_gap_at": "M", "band_gap_with_spin_orbit_eV": 2.91, "least_direct_gap_with_spin_orbit_eV": 3.41}, "ground_state": {"method": "r²SCAN+rVV10", "program": "dft", "energy_above_hull_meV_per_atom": 0, "band_gap_eV": 2.62, "band_gap_with_spin_orbit_eV": 2.37, "magnetic_order": "none"}, "run_times": {"this_property": ["HSE06 single point with band energies (12 atoms, 75 k-points, bands at 5 k-points): 29 s on 32 vCPUs (AMD EPYC).", "HSE06 single point (12 atoms, 32 k-points): 11 s on 16 vCPUs (Intel Xeon).", "HSE06+SOC single point (12 atoms, 32 k-points): 1.8 min on 32 vCPUs (AMD EPYC).", "Together these used 77 vCPU-minutes."]}}